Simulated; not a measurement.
{"capacitor": "A film of wurtzite Al₀.₆₇Sc₀.₃₃N (0001), 8 cation planes thick, at the polar bulk's lattice, between Ti-ended TiN(111) electrodes, polarised upwards, with one N vacancy in the layer of cation plane 4", "model": "It's a periodic stack at 0 K, which starts as one domain with abrupt, coherent interfaces, though the search may move their outermost anions. One slab of the electrode joins the film's top to the next image's bottom, which shorts the capacitor. The cell's area is 55.3 Å², each plane has 6 of the film's cations, and the electrodes are strained onto it. The alloy is one ordered arrangement, with the same composition in every layer, and its rarer cations in zigzag chains of neighbours across the film, so its gap can differ from a random alloy's. Unless a change is named, the film starts stoichiometric, in whole bilayers. Polarisation is counted from the flat, layered form's, so it points to the metal-polar face.", "method": "Plane-wave PAW DFT in VASP 6.6.1 at 520 eV, with 3 irreducible k-points, Gaussian smearing of 0.15 eV and no spin. For each face the learned potential PET-MAD proposed structures, from a basin-hopping search of the registry and the outermost atoms' places, at one orientation of the electrode. Where it found several low ones, they were ranked by three DFT steps each, in a film of 6 cation planes whose middle was held as in the bulk. The whole stack's atoms and its third cell vector were then relaxed in r²SCAN+rVV10, with PET-MAD proposing the steps. Every other method is a single point on that structure. In that relaxed stack PET-MAD tried 6 anions to take. After three DFT steps its best starts had 0.00 eV, 0.01 eV and 0.02 eV (from the unrelaxed site) over the one that was relaxed in r²SCAN+rVV10, as a neutral cell. The defect repeats every 55 Å² (1.8×10¹⁴ cm⁻²), with its nearest image 5.6 Å away. A defect can trade electrons with the electrodes, and a charged one is then a sheet of charge, which can cost more than a dilute one would. The N goes to N₂ at 0 K, with no zero-point energy or correction of the molecule's binding. Where atoms took each other's sites, the defect is given where it ended. The emptied site is carried with the cation planes beside it. The bands' shifts are those of the electrostatic potential at the cations. A barrier is the distance from the Fermi level to the film's band edge, extrapolated to its outermost cations along the straight line of the electrostatic potential at its middle's atoms, whose slope is the field. In a polar (001) fluorite that line is fitted with a tail from each face, which falls to 31% a plane, so its field is the one that the middle would have without the faces' distortions. r²SCAN+rVV10's edges are those of a crystal that repeats the film's middle, on a Γ-centred mesh and without spin–orbit coupling. A layer's offset is null where it lacks a fifth or more of the bulk's anions.", "known_errors": "These energies have no measured values to be checked against. Faces of nearly the same energy can have very different barriers, and the search can miss a lower one. Between HfO₂, Hf₀.₅Zr₀.₅O₂ and ZrO₂ on one electrode, beyond the usual shift between those films, 30% of the barriers differed by over 0.25 eV (14% of their mean), and the worst by 2.5 eV, which can reverse the change on switching. So such a difference may come from the face that was found, and not from the film or electrode.", "numerical_checks": "The relaxation took 5 DFT points, and left a largest force of 0.024 eV/Å. A single point with spin ended with no moment over 0.05 µB.", "doubts": ["The electrode is strained by up to 5.6%."], "the_film's_bulk": {"lattice": "stress-free", "atoms_in_its_cell": 12, "that_cell's_r²SCAN+rVV10_edges_A": [5.636, 5.657, 4.96], "angles_deg": [90.0, 90.0, 119.9], "gaps_eV": {"r²SCAN+rVV10": 3.28, "PBEsol": 2.8, "LDA": 2.75, "RPBE": 2.94, "TASK": 3.93, "HSE06": 4.2}, "the_polar_phase's_r²SCAN+rVV10_polarisation_across_the_film_uC_per_cm2": 106.3, "its_PBEsol_optical_permittivity": 5.7}, "the_electrodes": {"crystal": "rock-salt TiN", "face": "Ti-ended TiN(111)", "r²SCAN+rVV10_bulk_a_b_c_A": [4.222, 4.222, 4.222], "principal_strains_to_fit_the_film_percent": [-5.1, -5.6], "atomic_planes": 7, "atoms_in_its_first_plane": {"Ti": 8}}, "energy_to_make_it_eV": {"r²SCAN+rVV10": 4.97, "PBEsol": 4.41, "LDA": 4.88, "RPBE": 3.83, "the_methods_agree_in_sign": "yes", "PBEsol_on_a_finer_k-mesh": 4.42}, "without_the_defect": {"outcome": "It stays polar, with 106% of the bulk's polarisation across its middle.", "r²SCAN+rVV10_barriers_at_the_bottom_and_top_eV": {"for_electrons": [0.73, 1.78], "for_holes": [2.67, 1.62]}, "r²SCAN+rVV10_upward_field_MV_per_cm": 6.0}, "r²SCAN+rVV10_surroundings": {"the_emptied_site": {"height_above_the_bottom_cation_plane_A": 7.02, "its_nearest_atoms_before_A": "Al 1.91; Al 1.91; Sc 2.12; Sc 2.15; Sc 2.91", "and_after_A": "Al 1.94; Al 1.94; Sc 2.09; Sc 2.43; Sc 2.98"}, "electrons_that_the_electrode's_own_atoms_gain_at_the_bottom_and_top_by_Bader": [0.22, -0.01], "cation_planes_from_the_bottom": {"height_A": [0.0, 2.44, 4.9, 7.45, 9.97, 12.49, 14.99, 17.52], "cations'_offset_above_their_layer's_anions_A": [0.58, 0.47, 0.46, 0.53, 0.57, 0.57, 0.56, 0.6], "that_offset_in_the_bulk_A": [0.5, 0.5, 0.5, 0.5, 0.5, 0.5, 0.5, 0.5], "states_at_the_Fermi_level_per_eV_and_cation": [0.05, 0.012, 0.0028, 0.00099, 0.00027, 0.00086, 0.0052, 0.017], "cations'_mean_Bader_charge_e": [2.14, 2.22, 2.22, 1.98, 2.22, 2.22, 2.22, 1.72], "that_offset_without_the_defect_A": [0.63, 0.53, 0.53, 0.54, 0.54, 0.54, 0.53, 0.56], "the_defect's_shift_of_the_bands_against_the_Fermi_level_eV": [-0.11, -0.38, -0.56, -0.89, -0.6, -0.43, -0.25, -0.12]}}, "r²SCAN+rVV10_structure": {"formula": "Sc16N71Al32Ti32", "cell_A": [[5.636, 0.0, 0.0], [0.0, 9.81, 0.0], [0.186, -4.885, 30.036]], "only_these_atoms_are_printed": "those within 4.5 Å of the defect", "the_emptied_site_x_y_z_A": [5.52, 0.01, 7.02], "atoms_x_y_z_A": "N 4.61 1.82 4.38; N 4.61 8.00 4.38; N 1.81 3.10 4.40; N 1.80 6.72 4.40; N 2.06 0.01 4.54; Sc 5.61 0.00 4.59; Al 0.04 3.24 4.99; Al 2.85 1.67 4.99; Al 0.04 6.58 4.99; Al 2.85 8.15 4.99; N 0.11 3.10 6.87; N 2.93 1.76 6.87; N 0.11 6.72 6.87; N 2.93 8.06 6.87; Sc 1.94 0.01 7.38; Al 1.90 3.24 7.48; Al 1.90 6.58 7.48; Al 4.69 1.69 7.49; Al 4.69 8.12 7.49; N 1.83 3.13 9.35; N 4.64 1.76 9.35; N 1.83 6.69 9.35; N 4.64 8.06 9.35; N 2.02 0.00 9.47; Al 0.04 3.23 9.98; Al 2.84 1.68 9.98; Al 0.04 6.59 9.98; Al 2.84 8.14 9.98; Sc 5.60 0.00 9.99"}, "run_times": ["r²SCAN+rVV10 relaxation of the film's bulk crystal in VASP (12 atoms): 1,844 s on 32 vCPUs (AMD EPYC).", "r²SCAN+rVV10, PBEsol, LDA, RPBE, TASK band edges of the film's bulk crystal in VASP (12 atoms): 82 s on 32 vCPUs (Intel Xeon).", "HSE06 band edges of the film's bulk crystal in VASP (12 atoms): 927 s on 32 vCPUs (AMD EPYC).", "r²SCAN+rVV10 Berry phases and PBEsol optical permittivity of the film's bulk crystal in VASP (12 atoms): 672 s on 32 vCPUs (AMD EPYC).", "r²SCAN+rVV10 relaxation of an electrode's bulk crystal in VASP (8 atoms): 752 s on 16 vCPUs (AMD EPYC).", "r²SCAN+rVV10 relaxation and single points of a molecule in VASP (2 atoms): 178 s on 16 vCPUs (AMD EPYC).", "search for an interface's structure with the learned potential PET-MAD, 2 runs (104 atoms): 495 to 572 s each on 32 vCPUs (AMD EPYC, Intel Xeon).", "first relaxation of a capacitor with the learned potential PET-MAD, 5 runs (128 to 152 atoms): 16 to 29 s each on 8 vCPUs (AMD EPYC).", "r²SCAN+rVV10 relaxation of a capacitor in VASP, with steps from PET-MAD, 9 runs (128 to 152 atoms): 1,297 to 3,572 s each on 32 vCPUs (AMD EPYC, Intel Xeon).", "search for a defect's site with the learned potential PET-MAD (152 atoms): 70 s on 32 vCPUs (Intel Xeon).", "r²SCAN+rVV10 single point of a capacitor in VASP, with Bader charges by critic2, 2 runs (151 to 152 atoms): 1,287 to 1,421 s each on 32 vCPUs (AMD EPYC, Intel Xeon).", "PBEsol, LDA, RPBE single points of a capacitor in VASP, 2 runs (151 to 152 atoms): 909 to 1,154 s each on 32 vCPUs (AMD EPYC, Intel Xeon).", "PBEsol single point of a capacitor in VASP, 2 runs (151 to 152 atoms): 847 to 941 s each on 32 vCPUs (Intel Xeon).", "r²SCAN+rVV10 single point of a capacitor with spin in VASP, 2 runs (151 to 152 atoms): 2,664 to 2,671 s each on 32 vCPUs (AMD EPYC).", "TASK single point of a capacitor in VASP (152 atoms): 976 s on 32 vCPUs (AMD EPYC).", "r²SCAN+rVV10 band edges and Berry phase of a crystal that repeats the film's middle in VASP (12 atoms): 92 s on 32 vCPUs (AMD EPYC)."]}